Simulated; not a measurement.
{"formula": "KI2", "space_group": "C2/m", "property": "band gap", "method": {"name": "HSE06, without phonons or spin–orbit coupling, but for the values that name the coupling", "program": "dft", "known_error": "In our tests on 150 semiconductors to which it gave 1 to 4 eV, HSE06 missed the measured gap by 0.3 eV on average, and was up to about 1 eV too narrow in ionic ones."}, "notes": ["HSE06's band edges were sought on its k-mesh, at points where the ground state's bands lie at or near their edges, and where its own levels pointed to a narrower gap. So a place that symmetry doesn't fix is usually taken from those bands, and is only rough.", "The change that spin–orbit coupling makes to the gap is from HSE06 made self-consistent with it.", "In our tests on 16 gaps under 4 eV, HSE06 with the coupling was 0.2 eV narrower than measured on average, and it can be 1 eV narrower in an ionic crystal.", "Coordinates of k are in the reciprocal axes of the conventional cell."], "values": {"band_gap_eV": 2.39, "gap_type": "indirect, but nearly direct", "valence_top_at": "near k = (1, 0.17, 0)", "conduction_bottom_at": "zone-boundary point k = (1, 0, 0)", "least_direct_gap_eV": 2.4, "least_direct_gap_at": "zone-boundary point k = (1, 0, 0)", "band_gap_with_spin_orbit_eV": 2.23, "gap_type_with_spin_orbit": "direct, or nearly so", "least_direct_gap_with_spin_orbit_eV": 2.23}, "structure": {"cell": {"a": 23.361, "b": 4.81, "c": 4.922, "beta": 96.03}, "sites": [["K", "4i", 0.1599, 0, 0.1888], ["I", "4i", 0.3138, 0, 0.304], ["I", "4i", 0.4458, 0, 0.103]], "relaxed_in": "r²SCAN+rVV10", "starting_structure": "a guess, made by putting other elements into another crystal's structure, and relaxing or resizing it with learned potentials"}, "ground_state": {"method": "r²SCAN+rVV10", "program": "dft", "energy_above_hull_meV_per_atom": 27, "band_gap_eV": 1.97, "band_gap_with_spin_orbit_eV": 1.79, "magnetic_order": "none"}, "notes_on_the_results": {"notes": ["At their nearest, the two edges' k-points lie 0.22 Å⁻¹ apart."]}, "run_times": {"this_property": ["HSE06 single point with band energies, 2 runs (6 atoms): 10 s (20 k-points, bands at 2 k-points) and 18 s (35 k-points, bands at 11 k-points) on 16 vCPUs (AMD EPYC).", "HSE06+SOC single point with band energies (6 atoms, 20 k-points, bands at 2 k-points): 49 s on 16 vCPUs (AMD EPYC).", "Together these used 21 vCPU-minutes."]}}